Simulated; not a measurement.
{"formula": "Ce3(BO3)S3", "space_group": "P-1", "property": "band gap", "method": {"name": "HSE06, without phonons or spin–orbit coupling", "program": "dft", "known_error": "We have no test on such magnets, and in our tests on 44 magnetic insulators of 3d metals HSE06 missed the measured gap by 0.7 eV on average."}, "notes": ["The least direct gap is taken within one spin.", "Coordinates of k are in the reciprocal axes of the conventional cell.", "The remaining notes are on the crystal's structure and ground state.", "r²SCAN leaves the 4f electron of trivalent Ce at the Fermi level, which can make an insulator a metal. A partly filled 4f shell has several states in r²SCAN, and a calculation can end in one that is up to 0.1 eV per atom above the lowest.", "r²SCAN can choose the wrong magnetic order, or give one to a crystal that really has none."], "caution": "The crystal's structure or ground state is in some doubt; see the notes after the results.", "values": {"band_gap_eV": 2.13, "gap_type": "indirect, but nearly direct", "valence_top_at": "Γ", "conduction_bottom_at": "zone-boundary point k = (0, 0, 0.5)", "least_direct_gap_eV": 2.15, "least_direct_gap_at": "Γ"}, "structure": {"cell": {"a": 4.139, "b": 7.824, "c": 11.476, "alpha": 91.16, "beta": 91.44, "gamma": 90.42}, "sites": [["Ce", "2i", 0.2249, 0.2427, 0.0072], ["Ce", "2i", 0.2303, 0.6317, 0.6751], ["Ce", "2i", 0.2671, 0.1404, 0.6465], ["B", "2i", 0.391, 0.5592, 0.1505], ["O", "2i", 0.2647, 0.6245, 0.0491], ["O", "2i", 0.2812, 0.405, 0.1908], ["O", "2i", 0.3322, 0.366, 0.8011], ["S", "2i", 0.2346, 0.6275, 0.417], ["S", "2i", 0.252, 0.1147, 0.394], ["S", "2i", 0.2526, 0.9383, 0.8612]], "relaxed_in": "r²SCAN", "starting_structure": "a guess, made by putting other elements into another crystal's structure, and relaxing or resizing it with learned potentials"}, "ground_state": {"method": "r²SCAN", "program": "dft", "energy_above_hull_meV_per_atom": 0, "band_gap_eV": 0.25, "magnetic_order": "ferromagnetic", "kind_of_order_is_decided_in_this_method": false}, "notes_on_the_results": {"notes": ["At their nearest, the two edges' k-points lie 0.27 Å⁻¹ apart.", "Both edges belong to the majority spin.", "The remaining notes are on the crystal's structure and ground state.", "The magnetic order is undecided, since the lowest states are too close to rank with confidence.", "The gap depends on the order: in r²SCAN and on the same k-points, another state, with opposed spins and no net moment, has a gap that is 0.08 eV wider."]}, "run_times": {"this_property": ["HSE06 single point with band energies (20 atoms, 20 k-points, bands at 9 k-points, spin-polarised): 19 min on 16 vCPUs (AMD EPYC)."]}}